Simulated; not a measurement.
{"step": "CCN* → C2* + N*", "face": "Mo₃Si(110)", "method": "r²SCAN+rVV10 single points in two plane-wave PAW programs, our DFT code and VASP 6.6.1 (at 600 eV, mostly on its GW or hard potentials, with real-space projectors and from a rough start in RPBE), on a saddle and the minima on its two sides, as rev-vdW-DF2 made them from a learned potential's path. They share the slab of 72 atoms, the k-mesh and the smearing. Both values are without spin, so that they can be compared. rev-vdW-DF2 found no moment at the saddle, though r²SCAN may have a lower, magnetic state. The minima needn't be the lowest states of the reactants and products, and a star marks what is adsorbed. This tests the programs, and says nothing of the functional's own error.", "bonded": {"before": "C to 2 Mo and 1 Si; C to 3 Mo and 1 Si; N to 2 Mo and 1 Si", "top": "C to 2 Mo and 1 Si; C to 1 Mo and 1 Si; N to 2 Mo and 1 Si", "after": "C to 2 Mo and 1 Si (×2); N to 2 Mo and 1 Si"}, "top_above_the_minimum_before_it_eV": {"our DFT code": 0.861, "VASP": 0.862, "difference": "0.001 eV, 0.1% of their mean size"}, "top_above_the_minimum_after_it_eV": {"our DFT code": 1.308, "VASP": 1.306, "difference": "0.002 eV, 0.2% of their mean size"}, "run_times": ["r²SCAN+rVV10 single point on a slab in our DFT code, with a search for lower electronic states, 3 runs (75 atoms): 144 to 354 s each on 16 vCPUs (AMD EPYC, Intel Xeon)."]}